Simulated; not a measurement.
{"title": "Diffusion of Sc through NbO-type WN, as an interstitial", "series": ["Guests in NbO-type WN, between the sites", "Sc in conducting nitrides, between the sites"], "method": "Plane-wave PAW DFT in our DFT code, in a neutral periodic cell of the ideal crystal, of fixed size, at 0 K, with no zero-point energy or spin–orbit coupling. The learned potentials PET-MAD-S 1.6 and PET-OMat-S 1.0 proposed starting structures, and give none of the values. r²SCAN relaxed them with quicker settings: a 2×2×2 k-mesh, a smearing of 0.2 eV, coarser grids, larger cores for a host's late metals, and plane waves that fade out around 390 eV. r²SCAN's energies are single points at those structures, on a 6×6×6 mesh (interpolated from a coarser one) with that cutoff at 510 eV and a search for lower electronic and magnetic states, and are extrapolated from a smearing of 0.1 eV to none. PBEsol, RPBE and optB86b-vdW gave single points on the coarse mesh, with spin only where r²SCAN has moments and with those structures stretched to each one's own lattice, and take r²SCAN's correction for the mesh.", "search": "As the barrier was high, each potential first led a narrow search of its own. Since a low form had been set aside, a wider search let a displaced atom go about 5.8 Å from the guest, in place of 4.7. That one is kept, and with the quicker settings its highest saddle lay 0.39 eV lower in r²SCAN. In it the potential found 30 forms and tried 96 paths between them. Over all the searches, r²SCAN made 60 relaxations, screened the saddles that could matter by single points, and made 11 climbing-image elastic bands, from bent starts. No saddle's vibrations were calculated. The search lets the guest push out a host atom that stays near, but adds no other defect to the ideal crystal. This is diffusion through the perfect lattice, while in a real film grain boundaries are often much faster.", "definitions": "The migration barrier is the highest saddle of the lowest path found on which the guest can travel without end, over the defect's lowest form. The highest saddle over the guest's own element is the solution energy plus the barrier. The guest comes from hexagonal close-packed Sc. A relaxation volume is by how much the defect would swell a free crystal, and directions are on the conventional cell's three axes.", "known_errors": "Interstitials' barriers in compounds haven't been checked against measurements. In tests, a final mesh 1.6 times as dense moved 9 barriers by 0.01 eV on average (0.4% of their size, and 0.03 eV at most), and 21 vacancies' formation energies by 0.03 eV on average (1.4% of their size, and 0.13 eV at most). Cells of twice the size moved 14 barriers by 0.09 eV on average (3.0% of their size, and 0.39 eV at most), and 12 vacancies' formation energies by 0.07 eV on average (2.3% of their size, and 0.29 eV at most). VASP in our DFT code's place moved 7 barriers by 0.01 eV on average (0.3% of their size, and 0.02 eV at most), and 4 vacancies' formation energies by 0.01 eV on average (0.3% of their size, and 0.02 eV at most). The search can miss a lower path or form. Of 53 routes that a test searched again, twice as hard and with other potentials, 4 ended with a saddle or a resting form over 0.1 eV lower, and 2 with one that much higher, by up to 23% of the barrier. ", "doubts": ["Some of these results are doubtful; see the notes after them."], "host": {"name": "NbO-type WN", "structure": "NbO type, which is rock salt with ordered vacancies on a quarter of both sites", "space_group": "Pm-3m (221)", "r²SCAN lattice constants, Å": [4.101, 4.101, 4.101], "r²SCAN bulk modulus, GPa": 371, "supercell": "96 sites, at least 11.6 Å from their images", "formation energy, eV per atom": {"r²SCAN": -0.48, "PBEsol": -0.55, "RPBE": -0.24, "optB86b-vdW": -0.54}, "r²SCAN mean Bader charges, e": {"W": 1.51, "N": -1.51}, "r²SCAN chemical potentials, in eV from the pure elements'": {"W-rich": {"W": 0.0, "N": -0.96}, "N-rich": {"W": -0.96, "N": 0.0}}}, "values": {"migration barrier, eV": {"r²SCAN": 7.39, "PBEsol": 7.37, "RPBE": 6.87, "optB86b-vdW": 7.22}, "solution energy, eV": {"r²SCAN": -2.51, "PBEsol": -2.81, "RPBE": -2.12, "optB86b-vdW": -2.77}, "highest saddle over the guest's own element, eV": {"r²SCAN": 4.89, "PBEsol": 4.56, "RPBE": 4.74, "optB86b-vdW": 4.45}, "directions": "That barrier is for travel in all three dimensions.", "agreement": "r²SCAN, PBEsol, RPBE and optB86b-vdW put the migration barrier from 6.87 to 7.39 eV, a spread of 7% of r²SCAN's value."}, "rates": {"about": "Each is log₁₀ of a rate in s⁻¹, as ν exp(−E/kT) with that functional's energy. ν is 8.4 THz, the frequency in a sine-shaped well of the limiting hop's r²SCAN height, length and mass. That leaves out the entropy and the number of equivalent hops, which can add two or more decades, and an error of 0.1 eV is 0.75 decades at 400 °C.", "one interstitial's passages over the highest saddle": {"100 °C": {"r²SCAN": -86.9, "PBEsol": -86.6, "RPBE": -79.8, "optB86b-vdW": -84.6}, "400 °C": {"r²SCAN": -42.4, "PBEsol": -42.2, "RPBE": -38.5, "optB86b-vdW": -41.1}, "800 °C": {"r²SCAN": -21.8, "PBEsol": -21.7, "RPBE": -19.3, "optB86b-vdW": -21.0}}}, "the lowest form, in r²SCAN": {"form": "The guest lies off the sites, 2.05 Å from the nearest.", "guest's nearest atoms' distances, Å": {"N": [2.1, 2.1, 2.1, 2.1, 2.11, 2.11]}, "guest's Bader charge, e": 1.73, "guest's Bader volume, Å³": 7.3, "guest's moment, μB": 0.0, "relaxation volume, Å³": 9.5, "atoms around the guest (x y z from it, Å)": "N 2.10 0.00 0.00; N 0.00 2.10 0.00; N -2.10 0.00 0.00; N 0.00 -2.10 0.00; N 0.00 0.00 2.11; N 0.00 0.00 -2.11; W 0.00 2.10 2.10; W 2.10 0.00 -2.10; W -2.10 0.00 -2.10; W 0.00 -2.10 -2.10; W 0.00 -2.10 2.10; W 2.11 0.00 2.10; W -2.10 0.00 2.10; W 0.00 2.11 -2.10; W 2.12 2.11 0.00; W 2.11 -2.12 0.00; W -2.12 2.12 0.00; W -2.12 -2.12 0.00"}, "the highest saddle, in r²SCAN": {"on a hop in which": "the guest moves 2.82 Å", "guest's nearest atoms' distances, Å": {"N": [1.88, 1.91, 2.31, 2.31]}, "guest's Bader charge, e": 1.69, "guest's Bader volume, Å³": 9.0, "guest's moment, μB": 0.0, "relaxation volume, Å³": 17.8, "atoms around the guest (x y z from it, Å)": "N 1.26 0.00 1.40; N -1.38 0.00 -1.31; N 0.91 1.91 -0.92; N 0.91 -1.92 -0.92; W 1.10 2.14 1.18; W 1.10 -2.15 1.18; W -1.11 2.23 -1.13; W -1.10 -2.23 -1.13; N 3.01 0.00 -0.98; N 0.98 0.00 -3.05; N -3.06 0.00 1.05; N -1.05 0.00 3.08; W 3.13 0.00 1.11; W -1.00 0.00 -3.25"}, "path": {"about": "Energies here are r²SCAN's with the quicker settings, over form A, which is the lowest with the final ones. These hops can be repeated without end, and each round advances the guest by 5.8 Å along [1 0 1] on average.", "forms": {"A": {"energy, eV": 0.0, "form": "The guest lies off the sites, 2.05 Å from the nearest."}, "B": {"energy, eV": 3.48, "form": "The guest lies off the sites, 1.98 Å from the nearest. Empty or shared site: W (2.8 Å from the guest). An atom of W (5.7 Å from the guest) lies off the sites, 2.1 Å from an atom of N."}, "C": {"energy, eV": 2.19, "form": "The guest is on a site of W, 0.03 Å from its centre. An atom of W (3.1 Å from the guest) lies off the sites, 2.13 Å from an atom of N."}, "D": {"energy, eV": 3.54, "form": "The guest lies off the sites, 1.97 Å from the nearest. Empty or shared site: W (2.8 Å from the guest). An atom of W (4.0 Å from the guest) lies off the sites, 1.99 Å from an atom of N."}, "E": {"energy, eV": 4.46, "form": "The guest lies off the sites, 1.99 Å from the nearest. Empty or shared site: W (2.8 Å from the guest). An atom of W (4.0 Å from the guest) lies off the sites, 2.02 Å from an atom of N."}}, "hops": [{"from": "A", "to": "B", "in which": "an atom of W moves 2.82 Å", "top, eV": 7.32}, {"from": "B", "to": "C", "in which": "the guest moves 2.77 Å", "top, eV": 7.25}, {"from": "C", "to": "D", "in which": "the guest moves 2.82 Å", "top, eV": 7.47}, {"from": "D", "to": "E", "in which": "an atom of W moves 2.92 Å", "top, eV": 7.12}, {"from": "E", "to": "D", "in which": "an atom of W moves 2.92 Å", "top, eV": 7.12}, {"from": "D", "to": "C", "in which": "the guest moves 2.82 Å", "top, eV": 7.47}, {"from": "C", "to": "B", "in which": "the guest moves 2.77 Å", "top, eV": 7.25}, {"from": "B", "to": "A", "in which": "an atom of W moves 2.82 Å", "top, eV": 7.32}]}, "notes_on_the_results": {"doubts": ["The final run for another saddle fell 0.05 eV into another electronic or magnetic state, and the atoms weren't relaxed again."]}, "run_times": ["r²SCAN relaxation of the perfect supercell, in our DFT code (96 atoms): 46 s on 16 vCPUs (AMD EPYC).", "r²SCAN single points at the full cutoff, on the fine mesh with a search for lower electronic states, and on the coarse mesh, in our DFT code (96 atoms): 579 s on 16 vCPUs (AMD EPYC).", "single points in PBEsol, RPBE, optB86b-vdW, in our DFT code (96 atoms): 85 s on 8 vCPUs (AMD EPYC).", "relaxations of a reference crystal or molecule in each functional, in our DFT code, 8 runs (1 to 6 atoms): 7 to 20 s each on 8 vCPUs (AMD EPYC).", "a search for forms and paths with the learned potential PET-OMat-S 1.0, which only proposes structures, 2 runs (97 atoms): 1,065 to 1,541 s each on 8 vCPUs (AMD EPYC, Intel Xeon).", "a stretch of the search for the lowest path, which is many r²SCAN relaxations and elastic bands, in our DFT code, 3 runs (97 atoms): 118 to 217 s each on one H100.", "a search for forms and paths with the learned potential PET-MAD-S 1.6, which only proposes structures (97 atoms): 2,744 s on 8 vCPUs (AMD EPYC).", "r²SCAN single points at the full cutoff, on the fine mesh with a search for lower electronic states, and on the coarse mesh, in our DFT code, 4 runs (97 atoms): 37 to 50 s each on one H100.", "single points in PBEsol, RPBE, optB86b-vdW, in our DFT code (97 atoms): 51 s on one H100."]}